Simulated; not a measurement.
{"property": "segregation of a dopant, solute or vacancy to a planar fault", "host": "WSi2", "host_structure": "C11b", "fault": "stacking fault on (1 1 0), with a shift of 1/4[1 -1 1]", "guest": "Hf on a site of W", "series": ["Guests on sites of W at the stacking fault on (1 1 0), with a shift of 1/4[1 -1 1] in C11b WSi2"], "definition": "A segregation energy is that of the cell with the guest at a site, less that with it at the reference, 12.5 Å from the fault's middle. A negative one means that the fault binds the guest.", "method": "r²SCAN, with plane waves and PAW, in a fixed periodic cell of 132 sites, in which the faults lie 25 Å apart and the guest 9.0 Å from its images. The learned potential PET-MAD, which knows no charge, relaxed 15 starts, with the guest or its neighbours pushed off each site. r²SCAN relaxed every atom, from each ideal site, keeping each start's symmetry. The plane waves faded out smoothly about a cutoff of 330 eV, with Gaussian smearing of 0.2 eV, and energies are taken to zero width. It was relaxed on 3×3×1 k-points, and its energy is on 8×8×2. The DFT code's search for lower electronic states ran on each final structure, on the coarser mesh, and included magnetic ones. PBEsol and RPBE repeated the main sites as single points on r²SCAN's structures, at 330 and 330 eV. The structures were scaled by 0.999 for PBEsol and 1.011 for RPBE, which brings the pure host to that functional's own volume. There is no spin–orbit coupling, and no vibration or temperature. Neighbours are listed out to 3.15 Å, or to 1.22 times the nearest one's distance if that is more.", "known_errors": "These segregation energies haven't been checked against measurements. Wider or longer cells, or denser k-meshes, moved the energies of ten substitutional solutes in nonmagnetic elemental metals by 0.005 eV (5%) on average, and at most by 0.02. Larger cells weren't tried in compounds. A search with three times the starts and no symmetry changed one of 13 cases drawn at random, none of them an interstitial, by over 0.01 eV. That was Ni in TiN, by 0.06, which can leave its site in several directions. A metal's expansion is an estimate, corrected by the finer mesh's stress and a guessed stiffness, and can differ by 0.05 Å from its relaxed structure's.", "segregation_energy_on_the_site_nearest_the_fault's_middle_eV": {"r2SCAN": -0.276, "PBEsol": -0.232, "RPBE": -0.226}, "agreement": "The methods agree on the sign. They span 0.05, or 20% of their mean size.", "sites": [{"height_ang": -1.12, "segregation_energy_eV": {"r2SCAN": -0.276, "PBEsol": -0.232, "RPBE": -0.226}, "r2SCAN": {"without_the_guest": {"neighbours_ang": "4 Si at 2.591, 2 Si at 2.602, 2 Si at 2.608, 2 Si at 2.636", "bader_charge_e": 0.06}, "neighbours_ang": "4 Si at 2.606, 2 Si at 2.618, 2 Si at 2.646, 2 Si at 2.680, 2 W at 3.167", "move_off_the_site_ang": 0.03, "bader_charge_e": 1.21, "segregation_on_the_coarser_mesh_eV": -0.323}}, {"height_ang": -3.37, "segregation_energy_eV": {"r2SCAN": -0.276, "PBEsol": -0.255, "RPBE": -0.252}, "r2SCAN": {"without_the_guest": {"neighbours_ang": "8 Si at 2.611, 2 Si at 2.616", "bader_charge_e": 0.1}, "neighbours_ang": "2 Si at 2.617, 2 Si at 2.622, 2 Si at 2.633, 2 Si at 2.641, 2 Si at 2.661", "move_off_the_site_ang": 0.02, "bader_charge_e": 1.19, "segregation_on_the_coarser_mesh_eV": -0.305}}, {"height_ang": -5.64, "segregation_energy_eV": {"r2SCAN": -0.069}, "r2SCAN": {"without_the_guest": {"neighbours_ang": "2 Si at 2.604, 4 Si at 2.609, 4 Si at 2.617", "bader_charge_e": 0.08}, "neighbours_ang": "2 Si at 2.615, 4 Si at 2.632, 2 Si at 2.636, 2 Si at 2.642", "move_off_the_site_ang": 0.0, "bader_charge_e": 1.18, "segregation_on_the_coarser_mesh_eV": -0.081}}, {"height_ang": -10.19, "segregation_energy_eV": {"r2SCAN": 0.001}, "r2SCAN": {"without_the_guest": {"neighbours_ang": "8 Si at 2.611, 2 Si at 2.613", "bader_charge_e": 0.08}, "neighbours_ang": "2 Si at 2.613, 6 Si at 2.636, 2 Si at 2.640", "move_off_the_site_ang": 0.0, "bader_charge_e": 1.18, "segregation_on_the_coarser_mesh_eV": 0.0}}, {"height_ang": 12.46, "role": "the reference", "stands_at_eV": 0.0, "r2SCAN": {"without_the_guest": {"neighbours_ang": "10 Si at 2.611", "bader_charge_e": 0.08}, "neighbours_ang": "2 Si at 2.613, 4 Si at 2.635, 4 Si at 2.639", "move_off_the_site_ang": 0.0, "bader_charge_e": 1.18}}], "relaxation_volume_at_the_reference_from_the_cell's_pressure_r2SCAN_ang3": 6.4, "clean_fault_r2SCAN": {"energy_mJ_per_m2": 518, "expansion_along_the_normal_ang": -0.06, "volume_for_each_site_ang3": 13.38}, "perfect_crystal_r2SCAN": {"space_group": "I4/mmm (139)", "unstrained_cell_to_which_the_indices_refer": {"a_ang": 3.211, "b_ang": 3.211, "c_ang": 7.804, "alpha": 90.0, "beta": 90.0, "gamma": 90.0}, "bulk_modulus_at_fixed_shape_and_sites_GPa": 237}, "structures_r2SCAN": {"about": "The atoms are those nearest the guest, in Å from it, with z along the fault's normal.", "cell_ang": [[9.029, 0.0, 0.0], [4.46, 7.85, 0.0], [-2.257, 0.0, 24.918]], "at_a_height_of_-1.12_ang": ["Hf 0.000 0.000 0.000", "Si 0.039 -1.363 2.219", "Si -0.037 1.363 2.218", "Si -2.238 -1.336 -0.028", "Si 2.240 1.336 -0.029", "Si 0.002 2.618 -0.014", "Si -0.001 -2.618 -0.015", "Si -1.125 -0.657 -2.303", "Si 1.127 0.655 -2.304", "Si -2.317 1.345 -0.024", "Si 2.318 -1.346 -0.024", "W -2.266 0.004 2.212", "W 2.269 -0.005 2.211", "W -1.146 1.957 -2.293", "W 1.147 -1.959 -2.293", "Si -2.260 -2.604 2.206", "Si 2.261 2.604 2.206", "Si -2.268 2.618 2.211", "Si 2.269 -2.618 2.211", "Si -1.118 -3.273 -2.292", "Si 1.119 3.272 -2.292", "Si -3.405 0.647 -2.295", "Si 3.407 -0.649 -2.295", "W 2.231 3.925 -0.027", "W 4.515 0.000 -0.030", "W -3.383 -1.974 -2.308", "W 3.384 1.972 -2.308", "W 0.001 -0.001 -4.573", "Si -1.150 0.652 4.465", "Si 1.151 -0.651 4.465"], "at_the_reference": ["Hf 0.000 0.000 0.000", "Si -2.259 -1.314 0.000", "Si 2.259 1.314 0.000", "Si -2.276 1.326 0.000", "Si 2.276 -1.326 0.000", "Si -0.029 2.635 0.000", "Si 0.029 -2.635 0.000", "Si -1.122 -0.653 2.298", "Si -1.122 -0.652 -2.298", "Si 1.122 0.652 2.298", "Si 1.122 0.653 -2.298", "W -1.149 1.974 2.298", "W -1.149 1.974 -2.298", "W 1.149 -1.974 2.298", "W 1.149 -1.974 -2.298", "Si -3.402 0.648 2.275", "Si 1.117 3.278 2.275", "Si -1.117 -3.278 -2.275", "Si 3.402 -0.648 -2.275", "Si -3.402 0.649 -2.275", "Si 1.116 3.279 -2.275", "Si -1.116 -3.279 2.275", "Si 3.402 -0.649 2.275", "W 2.230 3.925 0.000", "W 4.514 0.000 0.000", "W -3.380 -1.968 2.294", "W -3.381 -1.967 -2.294", "W 3.381 1.967 2.294", "W 3.380 1.968 -2.294", "W -2.284 3.925 0.000"]}, "run_times": ["r²SCAN relaxation of the perfect crystal, in the DFT code (3 atoms): 45 s on 8 vCPUs (AMD EPYC).", "a search of a boundary's structures on the learned potential PET-MAD (33 atoms): 40 s on 16 vCPUs (Intel Xeon).", "r²SCAN relaxation of a fault, with single points of it and of the perfect crystal, in the DFT code (33 atoms): 418 s on 16 vCPUs (AMD EPYC).", "a search of a guest's sites and forms on the learned potential PET-MAD (132 atoms): 43 s on 16 vCPUs (AMD EPYC).", "r²SCAN runs of the wide cell without a guest, in the DFT code, 2 runs (132 atoms): 117 to 252 s each on 16 vCPUs (AMD EPYC).", "r²SCAN relaxation and single point of a guest at one site, in the DFT code, 5 runs (132 atoms): 760 to 3,730 s each on 16 vCPUs (Intel Xeon).", "PBEsol search for the perfect crystal's volume, in the DFT code (3 atoms): 11 s on 8 vCPUs (AMD EPYC).", "PBEsol single points on r²SCAN's structures, in the DFT code, 3 runs (132 atoms): 391 to 1,470 s each on 16 vCPUs (Intel Xeon).", "RPBE search for the perfect crystal's volume, in the DFT code (3 atoms): 21 s on 8 vCPUs (AMD EPYC).", "RPBE single points on r²SCAN's structures, in the DFT code, 3 runs (132 atoms): 360 to 648 s each on 16 vCPUs (Intel Xeon, Intel Xeon 6975P-C)."]}